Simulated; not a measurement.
{"material": "Pm-3m MgAu(111) on P6₃/mmc MnTe(10-10)", "family": "metals on semiconductors and insulators", "design": {"substrate": "MnTe", "film": "MgAu", "fit": 1}, "method": "One abrupt interface between two stoichiometric slabs in vacuum, at 0 K, with the film strained to the substrate. Indices are on the axes of each space group's standard setting. Each crystal was relaxed beforehand in r²SCAN+rVV10 in VASP. The learned potential PET-MAD ranked its faces and endings, and with D3 chose the arrangement, and but for magnetic metals and some other magnets set the film's thinning and inner displacements and each slab's far face, which DFT holds as they are. r²SCAN+rVV10 in our DFT code (PAW, 480 eV, dipole correction) relaxed up to 6 Å on each side of the interface, and the same atoms of each slab alone, for up to three pairs of endings. The values are those of the pair with the highest work of separation less the cost of its two cuts, which is the potential's less what the bare slabs gain in DFT. Band edges are those of the unstrained bulk crystals in HSE06, plus any spin–orbit shift from r²SCAN in VASP, lined up by the atoms' potentials in each slab's middle, and followed to the interface along any field there.", "check_against_measurements": {"summary": "The barriers were compared with published measurements on 249 pairs, whatever face was measured and with a pair's two barriers related by its measured gap, and were 0.45 eV off for electrons and 0.53 for holes (root mean square), with the largest misses on wide gaps. Their differences between two substrates under one metal beat predicting none, though for electrons only narrowly without the gaps of over 5 eV, but those between two metals on one substrate didn't: they were 0.44 eV off against 0.38, though 70% of those measured at 0.2 eV or more had the right sign. The works were compared with those of 62 pairs, mostly from liquid drops on ceramics or glass and then raised by 28% (the median by which the solid metals' calculated surface energies exceed their liquids' measured surface tensions), and were 0.76 J/m² too high on average, most of all on nitrides, SiC and diamond, and their differences were worse than predicting none (1.04 against 0.54 J/m²). The dipole is unchecked. Where two metals' barriers were calculated to differ by 0.65 eV or more, the measured difference was typically a third of that, so a ranking of metals is the calculation's, and may not hold in real contacts. The 25 electron barriers that were calculated at 0.6 eV or less, with 1.5 eV or more for holes, were 0.5 eV too low on average. About a fifth of the library was added after this comparison: most of its magnets, ordered alloys and semimetals, every crystal of over 24 atoms, and those with Pr, Nd or a noble gas. Eleven electron barriers with those metals, seven of them Cr's, were then 0.77 eV off, or 0.43 without Cr on BN, which was 2.2 eV too low. Three more were stopped unfinished.", "properties": {"electron barrier": {"bar": "missed, with an error in a change of substrate of 0.63 eV, against a bar of 0.40 and 1.31 for predicting no change", "least_change_taken_as_resolved": "0.65 eV"}, "hole barrier": {"bar": "missed, with an error in a change of substrate of 0.80 eV, against a bar of 0.40 and 1.71 for predicting no change", "least_change_taken_as_resolved": "0.8 eV"}}, "failed": {"a barrier's change between two metals on one substrate": "an error of 0.44 eV, against a bar of 0.40 and 0.38 for predicting no change", "work of separation": "an error in a change of 1.04 J/m², against a bar of 0.45 and 0.54 for predicting no change"}}, "known_limit": "Against measurements of liquid metals on crystals with a gap, this method's works of separation did worse than predicting no change. They are those of ideal, clean faces, and can be many times the measured ones, above all on diamond, SiC and nitrides.", "warnings": ["HSE06 can miss a magnet's gap by over 1 eV. It makes those of iron(III)'s and chromium(III)'s oxides too wide, and those of manganese(II)'s compounds too narrow.", "Nothing tests how far the two crystals would react in time, or whether this interface could be grown. Other faces, endings or oxygen contents can give very different values."], "substrate": {"formula": "MnTe", "space_group": "P6_3/mmc", "lattice_lengths_A": [4.113, 4.113, 6.571], "face": "(10-10)", "cells_in_the_ending": 1, "outer_planes_before_relaxing": "Te, Mn₂ at 1.2 Å, Te at 2.4 Å", "on_the_relaxed_bare_face": "each element's outermost atom lies at a depth of 0.0 Å for Te and 1.3 Å for Mn", "space_group_note": "The group is that without the spins. The cell was relaxed in a magnetic order of lower symmetry.", "hse06_gap_eV": 1.07, "r2scan_rvv10_gap_without_spin_orbit_coupling_eV": 0.75, "spin_orbit_coupling_included": true, "bare_ionisation_energy_eV": 5.24, "bare_electron_affinity_eV": 4.18}, "film": {"formula": "MgAu", "space_group": "Pm-3m", "lattice_lengths_A": [3.253, 3.253, 3.253], "face": "(111)", "cells_in_the_ending": 1, "outer_planes_before_relaxing": "Au, Mg at 0.9 Å, Au at 1.9 Å, Mg at 2.8 Å", "on_the_relaxed_bare_face": "each element's outermost atom lies at a depth of 0.0 Å for Au and 0.5 Å for Mg", "note": "The lattice lengths are the unstrained crystal's, and the bare levels the strained film's.", "bare_work_function_eV": 4.35}, "fit": "3 cells of MgAu(111) on 2 of MnTe(10-10), with [11-2] along [1-21-3], in 54.1 Å² and 98 atoms; the film is strained by +3.2% and −4.8% in the plane and +1.0% along its normal", "values": {"electron_barrier_eV": 0.64, "hole_barrier_eV": 0.42, "work_of_separation_J_per_m2": 0.94, "shortest_distance_across_A": 2.76, "interface_dipole_eV": -0.47}, "standard_errors": {}, "definitions": {"electron_barrier_eV": "The substrate's conduction edge less the Fermi level.", "hole_barrier_eV": "The Fermi level less the substrate's valence edge.", "work_of_separation_J_per_m2": "The energy to part the interface into two relaxed slabs, with the film still strained.", "shortest_distance_across_A": "The shortest distance between an atom of the substrate and one of the film.", "interface_dipole_eV": "How far joining raises the film's levels against the substrate's, from where a common vacuum level puts them."}, "search": ["the learned potential PET-MAD, with D3's dispersion, relaxed 32 placings of 2 pairs of endings, and has a work of separation of 1.00 J/m² for this one", "MnTe ends, before relaxing and in one cell of its face, in Te, Mn₂ at 1.2 Å, Te at 2.4 Å", "MgAu ends, before relaxing and in one cell of its face, in Au, Mg at 0.9 Å, Au at 1.9 Å, Mg at 2.8 Å", "the potential has no spin, and was given Mg in place of Mn"], "other_endings": ["in the same DFT with MgAu ending in Mg, Au at 0.9 Å, Mg at 1.9 Å, Au at 2.8 Å, which ranks 0.30 J/m² behind: electron barrier 0.56 eV, hole barrier 0.51 eV, dipole −1.18 eV and work of separation 0.64 J/m², with a bare work function of 3.56 eV for MgAu and Mg–Te nearest across (its joined cell's furthest atom, of Mg, moved 0.38 Å)"], "bonding": "shortest distance across 2.76 Å (Au–Mn, the film's atom first); contacts within 1.17 times their covalent radii and 0.7 Å of both atoms' shortest: Au–Mn 7.4 per nm² at 2.76–3.02 Å, Mg–Te 3.7 per nm² at 2.88 Å, Au–Te 7.4 per nm² at 2.96–3.06 Å", "magnetism": ["bulk MnTe is antiferromagnetic, with 4.3 µB on Mn, which came lowest from 6 collinear starts in VASP's r²SCAN before it was relaxed, by 33 meV for each magnetic atom; longer and non-collinear orders weren't tried, and the real crystal's may differ", "in our DFT code's spheres, which differ from VASP's, its magnetic atoms nearest the interface have 4.3 µB on Mn, against 4.3 µB on Mn at the bare face; inside the slab they have 4.4 µB on Mn", "MnTe's cells are counted as magnetic ones, and its slab's moments needn't cancel", "MnTe's spin–orbit shifts are for one arbitrary direction of its spins", "with spins started as in the bulk, the joined cell has 0.0 µB, and its parts 0.0"], "moments_of_the_structures_atoms_bohr_magnetons": [0.0, 4.4, -4.4, -0.0, 0.0, 4.38, -4.39, -0.0, -0.0, 4.35, -4.35, 0.0, 0.0, 4.35, -4.35, -0.0, 0.0, 4.35, -4.35, -0.0, 0.0, 4.36, -4.36, 0.0, -0.0, 4.3, -4.3, 0.01, 0.0, 4.4, -4.4, -0.0, 0.0, 4.38, -4.39, -0.0, -0.0, 4.35, -4.35, -0.0, 0.0, 4.35, -4.35, 0.0, 0.0, 4.35, -4.35, -0.0, 0.0, 4.36, -4.36, -0.0, -0.0, 4.32, -4.32, -0.01, 0.0, -0.0, -0.0, -0.0, 0.0, 0.0, -0.0, 0.0, 0.0, 0.0, -0.0, -0.0, -0.0, 0.01, -0.0, -0.0, 0.0, 0.0, -0.0, -0.0, -0.0, 0.0, -0.0, 0.0, 0.0, 0.0, -0.0, 0.0, -0.0, 0.0, -0.0, 0.0, -0.0, -0.0, 0.0, -0.0, 0.0, -0.0, 0.0, -0.0, 0.0, -0.01], "structure": {"cell_A": [[4.113, 6.571, 0.0], [-4.113, 6.571, 0.0], [0.0, 0.0, 51.2]], "symbols": "Te Mn Mn Te Te Mn Mn Te Te Mn Mn Te Te Mn Mn Te Te Mn Mn Te Te Mn Mn Te Te Mn Mn Te Te Mn Mn Te Te Mn Mn Te Te Mn Mn Te Te Mn Mn Te Te Mn Mn Te Te Mn Mn Te Te Mn Mn Te Mg Au Mg Au Mg Au Mg Au Mg Au Mg Au Mg Au Mg Au Mg Au Mg Au Mg Au Mg Au Mg Au Mg Au Mg Au Mg Au Mg Au Mg Au Mg Au Mg Au Mg Au", "substrate_atoms": 56, "positions_from_the_learned_potential_A": [[-2.05, 8.22, 6.61], [0.01, 0.16, 8.0], [0.01, 3.13, 8.01], [2.06, 4.93, 9.07], [-0.0, 1.64, 10.47], [-2.06, 6.56, 11.63], [2.05, 3.3, 11.63], [-0.0, 11.5, 12.88], [-2.06, 8.21, 14.06], [-4.11, 6.57, 15.25], [0.0, 3.29, 15.25], [2.06, 4.93, 16.44], [0.0, 1.64, 17.62], [-2.06, 6.57, 18.81], [-2.06, 9.86, 18.81], [-0.0, 11.5, 20.0], [-2.06, 8.21, 21.19], [-4.11, 6.57, 22.37], [0.0, 3.29, 22.37], [2.06, 4.93, 23.56], [0.0, 1.64, 24.75], [-2.08, 6.56, 25.95], [2.03, 3.3, 25.96], [0.0, 11.42, 27.22], [-2.08, 8.2, 28.44], [0.0, 13.1, 29.49], [0.01, 3.31, 29.49], [2.05, 4.97, 30.8], [2.06, 8.22, 6.61], [0.01, 6.73, 8.0], [0.01, 9.7, 8.01], [-2.05, 4.93, 9.07], [-0.0, 8.21, 10.47], [2.06, 6.56, 11.63], [-2.06, 3.3, 11.63], [-0.0, 4.93, 12.88], [2.06, 8.21, 14.06], [0.0, 6.57, 15.25], [0.0, 9.86, 15.25], [-2.06, 4.93, 16.44], [0.0, 8.21, 17.62], [2.06, 6.57, 18.81], [-2.06, 3.29, 18.81], [-0.0, 4.93, 20.0], [2.06, 8.21, 21.19], [0.0, 6.57, 22.37], [0.0, 9.86, 22.37], [-2.06, 4.93, 23.56], [0.0, 8.21, 24.75], [2.08, 6.57, 25.97], [-2.03, 3.29, 25.97], [0.0, 5.0, 27.22], [2.05, 8.21, 28.47], [-0.05, 6.68, 29.81], [-0.05, 9.74, 29.8], [-2.06, 4.87, 30.8], [-2.31, 6.01, 44.59], [3.22, 6.01, 43.71], [0.52, 1.62, 42.81], [-2.17, 6.01, 41.77], [3.39, 6.01, 40.88], [0.72, 1.63, 39.93], [-1.94, 6.01, 38.98], [3.54, 6.01, 38.03], [0.88, 1.63, 37.07], [-1.8, 6.0, 36.14], [3.74, 6.04, 35.23], [-2.99, 8.21, 34.17], [-1.49, 6.05, 33.31], [-0.04, 12.8, 32.53], [1.8, 8.2, 44.59], [-0.89, 8.2, 43.71], [0.52, 10.39, 42.81], [1.94, 8.2, 41.77], [-0.72, 8.2, 40.88], [0.72, 10.39, 39.93], [2.17, 8.2, 38.98], [-0.57, 8.2, 38.03], [0.87, 10.39, 37.12], [2.31, 8.2, 36.15], [-0.38, 8.21, 35.17], [1.03, 10.41, 34.36], [2.36, 8.19, 33.25], [-0.11, 8.22, 32.18], [1.8, 3.81, 44.59], [-0.89, 3.82, 43.71], [0.52, 6.0, 42.81], [1.94, 3.82, 41.77], [-0.72, 3.82, 40.88], [0.72, 6.01, 39.93], [2.17, 3.82, 38.98], [-0.57, 3.82, 38.03], [0.87, 6.01, 37.13], [2.31, 3.83, 36.15], [-0.38, 3.78, 35.23], [1.03, 5.99, 34.38], [-1.51, 10.37, 33.32], [-0.06, 3.57, 32.51]], "relaxed_positions_A": [[-2.05, 8.22, 6.61], [0.01, 0.16, 8.0], [0.01, 3.13, 8.01], [2.06, 4.93, 9.07], [-0.0, 1.64, 10.47], [-2.06, 6.56, 11.63], [2.05, 3.3, 11.63], [0.0, 11.5, 12.88], [-2.06, 8.21, 14.06], [-4.11, 6.57, 15.25], [0.0, 3.29, 15.25], [2.06, 4.93, 16.44], [0.0, 1.64, 17.62], [-2.06, 6.57, 18.81], [-2.06, 9.86, 18.81], [0.0, 11.5, 20.0], [-2.06, 8.21, 21.19], [-4.11, 6.57, 22.37], [0.0, 3.29, 22.37], [2.06, 4.93, 23.56], [0.0, 1.64, 24.75], [-2.08, 6.56, 25.96], [2.03, 3.3, 25.96], [0.0, 11.43, 27.18], [-2.1, 8.21, 28.42], [-0.01, 13.09, 29.45], [-0.01, 3.32, 29.44], [2.05, 4.95, 30.67], [2.06, 8.22, 6.61], [0.01, 6.73, 8.0], [0.01, 9.7, 8.01], [-2.05, 4.93, 9.07], [-0.0, 8.21, 10.47], [2.06, 6.56, 11.63], [-2.06, 3.3, 11.63], [0.0, 4.93, 12.88], [2.06, 8.21, 14.06], [0.0, 6.57, 15.25], [0.0, 9.86, 15.25], [-2.06, 4.93, 16.44], [0.0, 8.21, 17.62], [2.06, 6.57, 18.81], [-2.06, 3.29, 18.81], [0.0, 4.93, 20.0], [2.06, 8.21, 21.19], [0.0, 6.57, 22.37], [0.0, 9.86, 22.37], [-2.06, 4.93, 23.56], [0.0, 8.21, 24.75], [2.08, 6.56, 25.98], [-2.03, 3.29, 25.98], [0.0, 4.99, 27.18], [2.07, 8.21, 28.42], [-0.04, 6.73, 29.82], [-0.04, 9.69, 29.81], [-2.07, 4.89, 30.67], [-2.31, 6.01, 44.63], [3.22, 6.01, 43.74], [0.52, 1.63, 42.84], [-2.17, 6.01, 41.8], [3.39, 6.01, 40.91], [0.72, 1.63, 39.96], [-1.94, 6.01, 39.01], [3.54, 6.01, 38.06], [0.89, 1.63, 37.05], [-1.79, 6.0, 36.14], [3.75, 6.05, 35.19], [-2.99, 8.2, 34.12], [-1.51, 6.03, 33.26], [-0.05, 12.76, 32.45], [1.8, 8.2, 44.63], [-0.89, 8.2, 43.74], [0.52, 10.39, 42.84], [1.94, 8.2, 41.8], [-0.72, 8.2, 40.91], [0.72, 10.39, 39.96], [2.17, 8.2, 39.01], [-0.57, 8.2, 38.06], [0.87, 10.39, 37.11], [2.31, 8.2, 36.15], [-0.39, 8.21, 35.15], [1.04, 10.4, 34.33], [2.39, 8.19, 33.19], [-0.11, 8.22, 32.14], [1.8, 3.82, 44.63], [-0.89, 3.82, 43.74], [0.52, 6.01, 42.84], [1.94, 3.82, 41.8], [-0.72, 3.82, 40.91], [0.72, 6.01, 39.96], [2.17, 3.82, 39.01], [-0.57, 3.82, 38.06], [0.86, 6.01, 37.12], [2.32, 3.84, 36.15], [-0.37, 3.78, 35.19], [1.04, 6.0, 34.35], [-1.53, 10.39, 33.27], [-0.07, 3.62, 32.44]], "largest_force_eV_per_A": 0.057}, "run_times": ["structure search with the learned potential PET-MAD and D3 (98 atoms): 86 s on 16 vCPUs (Intel Xeon).", "r²SCAN+rVV10 potentials and edges of a bulk crystal in our DFT code (4 atoms): 6 s on 16 vCPUs (AMD EPYC).", "HSE06 band edges of a bulk crystal in our DFT code (4 atoms): 14 s on 16 vCPUs (AMD EPYC).", "r²SCAN+rVV10 relaxation of a slab in our DFT code, 5 runs (42 to 98 atoms): 46 to 733 s each on 16 vCPUs (Intel Xeon).", "r²SCAN+rVV10 single point of a slab in our DFT code, 3 runs (56 to 98 atoms): 153 to 706 s each on 60 vCPUs (Intel Xeon).", "r²SCAN+rVV10 single point of a slab in our DFT code, 2 runs (42 atoms): 70 to 80 s each on 16 vCPUs (AMD EPYC, Intel Xeon)."]}